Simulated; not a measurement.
{"solid": "ZrBr4", "about": "A crystal that was calculated as a possible film or rival in conductors' atomic layer deposition. It may be unstable, or no solid at these temperatures. It was relaxed from a database's structure, with no shaking. At least one start is another compound's, with an element replaced. No other forms were searched, so this needn't be the lowest or the usual one.", "method": "Plane-wave PAW DFT, with no Hubbard U or spin–orbit coupling. rev-vdW-DF2 made the structures, and the other functionals are single points on those. Each energy had a search for lower electronic states, and is extrapolated to no smearing. optB88-vdW is close kin to rev-vdW-DF2, so their agreement shows little, and RPBE has no dispersion, which leaves layered and molecular crystals strained or unbound. Every functional's thermal terms come from rev-vdW-DF2's harmonic phonons (by phonopy), at a fixed volume, with no electronic, magnetic or configurational entropy. Melting, sublimation and other changes of phase are ignored.", "lab_check": "This sort of solid hasn't been checked against measurements here.", "formation_in_eV_an_atom": {"from": "solid Zr and Br₂ as an ideal gas at 1 bar", "static_energy": {"rev-vdW-DF2": -1.659, "r²SCAN+rVV10": -1.835, "optB88-vdW": -1.743, "RPBE": -1.402}, "agreement_on_that": "The methods agree on the sign, and range over 0.43 eV an atom, or 26% of their mean.", "enthalpy_at_298_K": {"rev-vdW-DF2": -1.643, "r²SCAN+rVV10": -1.819, "optB88-vdW": -1.727, "RPBE": -1.386}, "free_energy_at_200_°C": {"rev-vdW-DF2": -1.348, "r²SCAN+rVV10": -1.524, "optB88-vdW": -1.432, "RPBE": -1.091}, "free_energy_at_300_°C": {"rev-vdW-DF2": -1.288, "r²SCAN+rVV10": -1.464, "optB88-vdW": -1.372, "RPBE": -1.031}, "free_energy_at_400_°C": {"rev-vdW-DF2": -1.229, "r²SCAN+rVV10": -1.405, "optB88-vdW": -1.313, "RPBE": -0.972}}, "in_rev-vdW-DF2": {"space_group": "P2/c (13)", "volume_in_Å³_an_atom": 32.9, "shortest_distances_in_Å": {"Br–Zr": 2.487}, "structure": {"cell": {"a_Å": 6.72, "b_Å": 7.86, "c_Å": 6.565, "alpha": 90.0, "beta": 108.44, "gamma": 90.0}, "fractional_positions": "Zr 0.0000 0.8381 0.7500; Zr 0.0000 0.1619 0.2500; Br 0.7438 0.3650 0.0169; Br 0.2327 0.8892 0.4944; Br 0.7673 0.1108 0.5056; Br 0.2562 0.6350 0.9831; Br 0.7673 0.8892 0.0056; Br 0.7438 0.6350 0.5169; Br 0.2562 0.3650 0.4831; Br 0.2327 0.1108 0.9944"}, "phonons": {"atoms_in_the_supercell": 30, "highest_in_cm⁻¹_with_no_LO–TO_splitting": 285, "zero_point_energy_in_eV_an_atom": 0.022, "entropy_at_298_K_in_J/K_a_mole_of_formula_units": 228.2}}, "Kohn–Sham_gap_in_eV_on_the_k-mesh,_which_can_miss_the_band_edges_or_a_crossing": {"rev-vdW-DF2": 2.74, "r²SCAN+rVV10": 3.13, "optB88-vdW": 2.74, "RPBE": 2.83}, "doubts": ["Some of these results are doubtful; see the notes after them."], "notes_on_the_results": {"doubts": ["2.0% of its modes are imaginary, down to 46i cm⁻¹, so either this structure would distort or the supercell or its k-mesh is too small. They count as 50 cm⁻¹, which makes its entropy doubtful."]}, "run_times": ["rev-vdW-DF2 relaxation of a crystal (10 atoms): 38 s on 16 vCPUs (Intel Xeon).", "rev-vdW-DF2 single point, with a search for lower electronic states (10 atoms): 13 s on 16 vCPUs (AMD EPYC).", "r²SCAN+rVV10 single point, with a search for lower electronic states (10 atoms): 16 s on 16 vCPUs (AMD EPYC).", "optB88-vdW single point, with a search for lower electronic states (10 atoms): 17 s on 16 vCPUs (AMD EPYC).", "RPBE single point, with a search for lower electronic states (10 atoms): 16 s on 16 vCPUs (Intel Xeon).", "rev-vdW-DF2 forces for phonopy's finite displacements, in the DFT code (30 atoms): 163 s on 16 vCPUs (Intel Xeon)."]}